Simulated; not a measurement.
{"material": "Fm-3m HfO₂(111) on Fm-3m Be₂C(111)", "family": "junctions of semiconductors and insulators", "design": {"substrate": "Be2C", "film": "HfO2 Fm-3m", "fit": 1}, "method": "One abrupt interface between two stoichiometric slabs in vacuum, at 0 K, with the film strained to the substrate. Indices are on the axes of each space group's standard setting. Each crystal was relaxed beforehand in r²SCAN+rVV10 in VASP. The learned potential PET-MAD ranked its faces and endings, and with D3 chose the arrangement, and but for magnetic metals and some other magnets set the film's thinning and inner displacements and each slab's far face, which DFT holds as they are. r²SCAN+rVV10 in our DFT code (PAW, 480 eV, dipole correction) relaxed up to 6 Å on each side of the interface, and the same atoms of each slab alone, for up to three pairs of endings. The values are those of the pair with the highest work of separation less the cost of its two cuts, which is the potential's less what the bare slabs gain in DFT. Band edges are those of the unstrained bulk crystals in HSE06, plus any spin–orbit shift from r²SCAN in VASP, lined up by the atoms' potentials in each slab's middle, and followed to the interface along any field there.", "check_against_measurements": {"summary": "The valence offsets were compared with published measurements on 103 pairs, whatever face was measured, and the conduction offsets on 40, many of them derived from measured gaps. They were 0.91 and 0.93 eV off (root mean square). Half of the valence offsets were within 0.38 eV, but 19 missed by over 1 eV, and the worst by 3.9 eV. Sorted afterwards, those with a face that is said to be made neutral by a partly filled plane, or with a warning of a field, did no better than predicting no change, and those with a gap of over 6 eV were about 1.2 eV off. The work and the dipole are unchecked. About a fifth of the library was added after this comparison: most of its magnets, ordered alloys and semimetals, every crystal of over 24 atoms, and those with Pr, Nd or a noble gas.", "properties": {"valence offset": {"bar": "missed, with a mean error in a change of 0.92 eV, against a bar of 0.35 and 1.76 for predicting no change", "least_change_taken_as_resolved": "0.95 eV"}, "conduction offset": {"bar": "missed, with a mean error in a change of 0.70 eV, against a bar of 0.35 and 1.42 for predicting no change", "least_change_taken_as_resolved": "0.95 eV"}}}, "known_limit": "Our DFT code often warns that a k-mesh, which is shifted off Γ, lacks the crystal's symmetry. For 107 bulk crystals with that warning, the HSE06 gaps were within 0.1 eV of VASP's. Its effect on the slabs is untested.", "warnings": ["Nothing tests how far the two crystals would react in time, or whether this interface could be grown. Other faces, endings or oxygen contents can give very different values."], "substrate": {"formula": "Be2C", "space_group": "Fm-3m", "lattice_lengths_A": [4.325, 4.325, 4.325], "face": "(111)", "cells_in_the_ending": 1, "outer_planes_before_relaxing": "Be, C at 0.6 Å, Be at 1.2 Å, Be at 2.5 Å", "on_the_relaxed_bare_face": "each element's outermost atom lies at a depth of 0.0 Å for Be and 0.5 Å for C", "hse06_gap_eV": 1.91, "r2scan_rvv10_gap_without_spin_orbit_coupling_eV": 1.5, "spin_orbit_coupling_included": false, "bare_ionisation_energy_eV": 3.89, "bare_electron_affinity_eV": 1.99}, "film": {"formula": "HfO2", "space_group": "Fm-3m", "lattice_lengths_A": [5.038, 5.038, 5.038], "face": "(111)", "cells_in_the_ending": 1, "outer_planes_before_relaxing": "O, Hf at 0.7 Å, O at 1.5 Å, O at 2.9 Å", "on_the_relaxed_bare_face": "each element's outermost atom lies at a depth of 0.0 Å for O and 0.8 Å for Hf", "note": "The lattice lengths are the unstrained crystal's, and the bare levels the strained film's.", "hse06_gap_eV": 5.43, "r2scan_rvv10_gap_without_spin_orbit_coupling_eV": 4.29, "spin_orbit_coupling_included": true, "bare_ionisation_energy_eV": 7.91, "bare_electron_affinity_eV": 2.48}, "fit": "3 cells of HfO₂(111) on 4 of Be₂C(111), with [11-2] along [10-1], in 32.4 Å² and 159 atoms; the film is strained by −0.9% and −0.9% in the plane and +1.2% along its normal", "values": {"valence_offset_eV": -4.02, "conduction_offset_eV": -0.5, "work_of_separation_J_per_m2": 0.67, "shortest_distance_across_A": 1.74, "interface_dipole_eV": -0.01, "alignment": "staggered (type II), with the lower conduction edge in HfO₂ and the higher valence edge in Be₂C"}, "standard_errors": {}, "definitions": {"valence_offset_eV": "The film's valence edge less the substrate's.", "conduction_offset_eV": "The film's conduction edge less the substrate's.", "work_of_separation_J_per_m2": "The energy to part the interface into two relaxed slabs, with the film still strained.", "shortest_distance_across_A": "The shortest distance between an atom of the substrate and one of the film.", "interface_dipole_eV": "How far joining raises the film's levels against the substrate's, from where a common vacuum level puts them."}, "search": ["the learned potential PET-MAD, with D3's dispersion, relaxed 32 placings, and has a work of separation of 1.25 J/m² for this one", "Be₂C ends, before relaxing and in one cell of its face, in Be, C at 0.6 Å, Be at 1.2 Å, Be at 2.5 Å", "HfO₂ ends, before relaxing and in one cell of its face, in O, Hf at 0.7 Å, O at 1.5 Å, O at 2.9 Å"], "other_endings": [], "bonding": "shortest distance across 1.74 Å (O–Be, the film's atom first); contacts within 1.17 times their covalent radii and 0.7 Å of both atoms' shortest: O–Be 9.3 per nm² at 1.74 Å, Hf–Be 3.1 per nm² at 2.62 Å", "structure": {"cell_A": [[6.117, 0.0, 0.0], [-3.058, 5.297, 0.0], [0.0, 0.0, 53.76]], "symbols": "Be C Be Be C Be Be C Be Be C Be Be C Be Be C Be Be C Be Be C Be Be C Be Be C Be Be C Be Be C Be Be C Be Be C Be Be C Be Be C Be Be C Be Be C Be Be C Be Be C Be Be C Be Be C Be Be C Be Be C Be Be C Be Be C Be Be C Be Be C Be Be C Be Be C Be Be C Be Be C Be O Hf O O Hf O O Hf O O Hf O O Hf O O Hf O O Hf O O Hf O O Hf O O Hf O O Hf O O Hf O O Hf O O Hf O O Hf O O Hf O O Hf O O Hf O O Hf O O Hf O O Hf O", "substrate_atoms": 96, "positions_from_the_learned_potential_A": [[1.53, 0.88, 7.05], [0.0, 1.77, 7.53], [3.06, 0.0, 8.15], [0.0, 1.77, 9.4], [0.0, 0.0, 10.04], [1.53, 0.88, 10.65], [-0.0, 0.0, 11.89], [1.53, 0.88, 12.51], [0.0, 1.77, 13.14], [1.53, 0.88, 14.39], [0.0, 1.77, 15.01], [-0.0, 0.0, 15.64], [0.0, 1.77, 16.88], [-0.0, 0.0, 17.51], [1.53, 0.88, 18.13], [-0.0, 0.0, 19.38], [1.53, 0.88, 20.01], [0.0, 1.77, 20.63], [1.53, 0.88, 21.88], [0.0, 1.76, 22.47], [3.06, 5.3, 23.12], [-0.05, 1.71, 24.41], [3.06, 5.3, 25.03], [1.41, 1.05, 25.73], [0.0, 3.53, 7.05], [-1.53, 4.42, 7.53], [1.53, 2.65, 8.15], [-1.53, 4.42, 9.4], [-1.53, 2.65, 10.04], [0.0, 3.53, 10.65], [-1.53, 2.65, 11.89], [-0.0, 3.53, 12.51], [-1.53, 4.41, 13.14], [-0.0, 3.53, 14.39], [-1.53, 4.41, 15.01], [-1.53, 2.65, 15.64], [-1.53, 4.41, 16.88], [-1.53, 2.65, 17.51], [-0.0, 3.53, 18.13], [-1.53, 2.65, 19.38], [-0.0, 3.53, 20.01], [-1.53, 4.41, 20.63], [-0.0, 3.53, 21.89], [-1.54, 4.42, 22.47], [4.58, 2.64, 23.14], [-1.56, 4.48, 24.41], [-1.5, 2.62, 24.96], [-0.0, 3.53, 25.27], [4.59, 0.88, 7.05], [3.06, 1.77, 7.53], [0.0, 0.0, 8.15], [3.06, 1.77, 9.4], [3.06, 0.0, 10.04], [4.59, 0.88, 10.65], [3.06, 0.0, 11.89], [4.59, 0.88, 12.51], [3.06, 1.77, 13.14], [4.59, 0.88, 14.39], [3.06, 1.77, 15.01], [3.06, 0.0, 15.64], [3.06, 1.77, 16.88], [3.06, 0.0, 17.51], [4.59, 0.88, 18.13], [3.06, 0.0, 19.38], [4.59, 0.88, 20.01], [3.06, 1.77, 20.63], [4.58, 0.88, 21.88], [3.06, 1.76, 22.47], [3.05, 0.0, 23.14], [3.06, 1.76, 24.45], [-0.04, 5.28, 24.96], [4.5, 0.71, 25.73], [3.06, 3.53, 7.05], [1.53, 4.42, 7.53], [-1.53, 2.65, 8.15], [1.53, 4.42, 9.4], [1.53, 2.65, 10.04], [3.06, 3.53, 10.65], [1.53, 2.65, 11.89], [3.06, 3.53, 12.51], [1.53, 4.41, 13.14], [3.06, 3.53, 14.39], [1.53, 4.41, 15.01], [1.53, 2.65, 15.64], [1.53, 4.41, 16.88], [1.53, 2.65, 17.51], [3.06, 3.53, 18.13], [1.53, 2.65, 19.38], [3.06, 3.53, 20.01], [1.53, 4.41, 20.63], [3.06, 3.53, 21.88], [1.53, 4.42, 22.47], [1.53, 2.65, 23.14], [1.6, 4.4, 24.41], [1.53, 2.68, 24.96], [3.25, 3.54, 25.73], [5.09, 1.76, 46.71], [-0.01, 3.52, 45.89], [4.07, 3.53, 45.14], [-0.01, 3.53, 43.74], [4.07, 3.53, 42.99], [5.09, 1.76, 42.24], [4.07, 3.53, 40.78], [5.09, 1.76, 40.03], [-0.01, 3.53, 39.29], [5.09, 1.76, 37.83], [-0.01, 3.53, 37.09], [4.07, 3.53, 36.34], [-0.01, 3.53, 34.89], [4.07, 3.53, 34.15], [5.09, 1.76, 33.4], [4.05, 3.53, 31.91], [-1.01, 1.78, 31.25], [-0.01, 3.53, 30.5], [-0.97, 1.88, 28.98], [-0.01, 3.52, 28.32], [3.79, 3.54, 27.39], [2.03, 3.53, 46.71], [3.05, 5.29, 45.89], [1.01, 5.29, 45.14], [3.05, 5.29, 43.74], [1.01, 5.29, 42.99], [2.03, 3.53, 42.24], [1.01, 5.29, 40.78], [2.03, 3.53, 40.03], [3.05, 5.29, 39.29], [2.03, 3.53, 37.83], [3.05, 5.29, 37.09], [1.01, 5.29, 36.34], [3.05, 5.29, 34.89], [1.01, 5.29, 34.15], [2.03, 3.53, 33.4], [4.09, 0.01, 31.91], [2.01, 3.53, 31.25], [3.05, 5.29, 30.36], [1.9, 3.51, 28.97], [3.05, 5.29, 28.26], [4.22, 0.24, 27.38], [-1.02, 5.29, 46.71], [3.05, 1.76, 45.89], [1.01, 1.76, 45.14], [3.05, 1.76, 43.74], [1.01, 1.76, 42.99], [-1.03, 5.29, 42.24], [1.01, 1.76, 40.78], [-1.03, 5.29, 40.03], [3.05, 1.76, 39.29], [-1.03, 5.29, 37.83], [3.05, 1.76, 37.09], [1.01, 1.76, 36.34], [3.05, 1.76, 34.89], [1.01, 1.76, 34.15], [-1.03, 5.29, 33.4], [1.02, 1.74, 31.91], [-1.02, 5.27, 31.25], [3.05, 1.76, 30.39], [-0.94, 5.19, 28.97], [3.05, 1.76, 28.33], [1.14, 1.51, 27.39]], "relaxed_positions_A": [[1.53, 0.88, 7.05], [0.0, 1.77, 7.53], [3.06, 0.0, 8.15], [0.0, 1.77, 9.4], [0.0, 0.0, 10.04], [1.53, 0.88, 10.65], [0.0, 0.0, 11.89], [1.53, 0.88, 12.51], [0.0, 1.77, 13.14], [1.53, 0.88, 14.39], [0.0, 1.77, 15.01], [0.0, 0.0, 15.64], [0.0, 1.77, 16.88], [0.0, 0.0, 17.51], [1.53, 0.88, 18.13], [0.0, 0.0, 19.38], [1.53, 0.88, 20.01], [0.0, 1.77, 20.63], [1.53, 0.89, 21.88], [0.01, 1.76, 22.5], [3.06, 5.3, 23.11], [-0.03, 1.7, 24.4], [3.06, 5.3, 25.05], [1.45, 0.99, 25.69], [0.0, 3.53, 7.05], [-1.53, 4.42, 7.53], [1.53, 2.65, 8.15], [-1.53, 4.42, 9.4], [-1.53, 2.65, 10.04], [0.0, 3.53, 10.65], [-1.53, 2.65, 11.89], [0.0, 3.53, 12.51], [-1.53, 4.41, 13.14], [0.0, 3.53, 14.39], [-1.53, 4.41, 15.01], [-1.53, 2.65, 15.64], [-1.53, 4.41, 16.88], [-1.53, 2.65, 17.51], [0.0, 3.53, 18.13], [-1.53, 2.65, 19.38], [0.0, 3.53, 20.01], [-1.53, 4.41, 20.63], [0.0, 3.53, 21.88], [-1.54, 4.41, 22.5], [4.6, 2.64, 23.12], [-1.57, 4.47, 24.4], [-1.49, 2.62, 25.0], [0.0, 3.53, 25.26], [4.59, 0.88, 7.05], [3.06, 1.77, 7.53], [0.0, 0.0, 8.15], [3.06, 1.77, 9.4], [3.06, 0.0, 10.04], [4.59, 0.88, 10.65], [3.06, 0.0, 11.89], [4.59, 0.88, 12.51], [3.06, 1.77, 13.14], [4.59, 0.88, 14.39], [3.06, 1.77, 15.01], [3.06, 0.0, 15.64], [3.06, 1.77, 16.88], [3.06, 0.0, 17.51], [4.59, 0.88, 18.13], [3.06, 0.0, 19.38], [4.59, 0.88, 20.01], [3.06, 1.77, 20.63], [4.58, 0.88, 21.88], [3.06, 1.77, 22.51], [3.05, -0.01, 23.12], [3.06, 1.77, 24.46], [-0.05, 5.28, 25.0], [4.54, 0.76, 25.69], [3.06, 3.53, 7.05], [1.53, 4.42, 7.53], [-1.53, 2.65, 8.15], [1.53, 4.42, 9.4], [1.53, 2.65, 10.04], [3.06, 3.53, 10.65], [1.53, 2.65, 11.89], [3.06, 3.53, 12.51], [1.53, 4.41, 13.14], [3.06, 3.53, 14.39], [1.53, 4.41, 15.01], [1.53, 2.65, 15.64], [1.53, 4.41, 16.88], [1.53, 2.65, 17.51], [3.06, 3.53, 18.13], [1.53, 2.65, 19.38], [3.06, 3.53, 20.01], [1.53, 4.41, 20.63], [3.06, 3.53, 21.88], [1.53, 4.42, 22.5], [1.53, 2.66, 23.12], [1.6, 4.42, 24.4], [1.54, 2.7, 25.0], [3.19, 3.55, 25.69], [5.1, 1.76, 46.68], [-0.0, 3.52, 45.86], [4.08, 3.53, 45.11], [-0.0, 3.53, 43.71], [4.07, 3.53, 42.96], [5.1, 1.76, 42.21], [4.08, 3.53, 40.75], [5.1, 1.76, 40.0], [-0.0, 3.53, 39.26], [5.1, 1.76, 37.8], [-0.0, 3.53, 37.06], [4.08, 3.53, 36.31], [-0.0, 3.53, 34.86], [4.08, 3.53, 34.12], [5.1, 1.76, 33.37], [3.98, 3.54, 31.91], [-0.98, 1.8, 31.18], [-0.0, 3.53, 30.81], [-0.89, 2.03, 28.94], [-0.0, 3.53, 27.88], [3.7, 3.52, 27.36], [2.04, 3.53, 46.68], [3.06, 5.29, 45.86], [1.02, 5.29, 45.11], [3.06, 5.29, 43.71], [1.01, 5.29, 42.96], [2.04, 3.53, 42.21], [1.02, 5.3, 40.75], [2.04, 3.53, 40.0], [3.06, 5.3, 39.26], [2.04, 3.53, 37.8], [3.06, 5.3, 37.06], [1.02, 5.3, 36.31], [3.06, 5.3, 34.86], [1.02, 5.3, 34.12], [2.04, 3.53, 33.37], [4.13, 0.08, 31.91], [1.99, 3.54, 31.17], [3.06, 5.3, 30.28], [1.74, 3.51, 28.94], [3.06, 5.29, 28.2], [4.26, 0.33, 27.36], [-1.02, 5.29, 46.68], [3.06, 1.76, 45.86], [1.02, 1.76, 45.11], [3.06, 1.76, 43.71], [1.01, 1.76, 42.96], [-1.02, 5.29, 42.21], [1.02, 1.76, 40.75], [-1.02, 5.3, 40.0], [3.06, 1.76, 39.26], [-1.02, 5.3, 37.8], [3.06, 1.76, 37.06], [1.02, 1.76, 36.31], [3.06, 1.76, 34.86], [1.02, 1.76, 34.12], [-1.02, 5.3, 33.37], [1.06, 1.68, 31.91], [-1.01, 5.24, 31.18], [3.06, 1.76, 30.33], [-0.86, 5.05, 28.94], [3.06, 1.76, 28.31], [1.21, 1.44, 27.36]], "largest_force_eV_per_A": 0.043}, "run_times": ["structure search with the learned potential PET-MAD and D3 (159 atoms): 486 s on 16 vCPUs (AMD EPYC).", "r²SCAN+rVV10 potentials and edges of a bulk crystal in our DFT code, 2 runs (3 atoms): 4 to 7 s each on 16 vCPUs (AMD EPYC, Intel Xeon).", "HSE06 band edges of a bulk crystal in our DFT code, 2 runs (3 atoms): 5 to 8 s each on 16 vCPUs (AMD EPYC, Intel Xeon).", "r²SCAN+rVV10 relaxation of a slab in our DFT code, 3 runs (63 to 159 atoms): 73 to 1,468 s each on 16 vCPUs (AMD EPYC, Intel Xeon).", "r²SCAN+rVV10 single point of a slab in our DFT code, 3 runs (63 to 159 atoms): 27 to 204 s each on 16 vCPUs (AMD EPYC, Intel Xeon)."]}